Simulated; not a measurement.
{"formula": "RaSrCaSeO6", "space_group": "F-43m", "property": "band gap", "method": {"name": "HSE06, without phonons or spin–orbit coupling, but for the values that name the coupling", "program": "dft", "known_error": "In our tests on crystals other than halides to which it gave 4 to 6 eV, HSE06 missed 14 measured band gaps by 0.4 eV on average, nearly always too narrow, and 28 edges of absorption by as much, either way."}, "notes": ["The change that spin–orbit coupling makes to the gap is from HSE06 made self-consistent with it.", "The remaining notes are on the crystal's structure and ground state.", "Nearly all the compounds of Ra from which the hull is built are copies of like elements' compounds, so a missing competing phase is likelier than usual."], "structure": {"cell": {"a": 8.181}, "sites": [["Ra", "4a", 0, 0, 0], ["Sr", "4b", 0.5, 0.5, 0.5], ["Ca", "4c", 0.25, 0.25, 0.25], ["Se", "4d", 0.75, 0.75, 0.75], ["O", "24g", 0.5282, 0.25, 0.25]], "relaxed_in": "r²SCAN", "starting_structure": "a guess, made by putting other elements into another crystal's structure, with its cell estimated from like compounds, by learned potentials and a fit to DFT's volumes"}, "values": {"band_gap_eV": 4.25, "gap_type": "direct", "valence_top_at": "Γ", "conduction_bottom_at": "Γ", "least_direct_gap_eV": 4.25, "band_gap_with_spin_orbit_eV": 4.24, "least_direct_gap_with_spin_orbit_eV": 4.24}, "ground_state": {"method": "r²SCAN", "program": "dft", "energy_above_hull_meV_per_atom": 35, "band_gap_eV": 3.07, "band_gap_with_spin_orbit_eV": 3.07, "magnetic_order": "none"}, "run_times": {"this_property": ["HSE06 single point with band energies (10 atoms, 4×4×4 k-mesh, bands at 1 k-point): 12 s on 16 vCPUs (AMD EPYC).", "HSE06 single point (10 atoms, 3×3×3 k-mesh): 8 s on 16 vCPUs (AMD EPYC).", "HSE06+SOC single point (10 atoms, 3×3×3 k-mesh): 45 s on 16 vCPUs (AMD EPYC).", "Together these used 17 vCPU-minutes."]}}